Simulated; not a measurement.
{"material": "P6₃/mmc Ti₂AlC(0001) on P4₃2₁2 ZnP₂(001)", "family": "metals on semiconductors and insulators", "design": {"substrate": "ZnP2", "film": "Ti2AlC", "fit": 1}, "method": "One abrupt interface between two stoichiometric slabs in vacuum, at 0 K, with the film strained to the substrate. Indices are on the axes of each space group's standard setting. Each crystal was relaxed beforehand in r²SCAN+rVV10 in VASP. The learned potential PET-MAD ranked its faces and endings, and with D3 chose the arrangement, and but for magnetic metals and some other magnets set the film's thinning and inner displacements and each slab's far face, which DFT holds as they are. r²SCAN+rVV10 in our DFT code (PAW, 480 eV, dipole correction) relaxed up to 6 Å on each side of the interface, and the same atoms of each slab alone, for up to three pairs of endings. The values are those of the pair with the highest work of separation less the cost of its two cuts, which is the potential's less what the bare slabs gain in DFT. Band edges are those of the unstrained bulk crystals in HSE06, plus any spin–orbit shift from r²SCAN in VASP, lined up by the atoms' potentials in each slab's middle, and followed to the interface along any field there.", "check_against_measurements": {"summary": "The barriers were compared with published measurements on 249 pairs, whatever face was measured and with a pair's two barriers related by its measured gap, and were 0.45 eV off for electrons and 0.53 for holes (root mean square), with the largest misses on wide gaps. Their differences between two substrates under one metal beat predicting none, though for electrons only narrowly without the gaps of over 5 eV, but those between two metals on one substrate didn't: they were 0.44 eV off against 0.38, though 70% of those measured at 0.2 eV or more had the right sign. The works were compared with those of 62 pairs, mostly from liquid drops on ceramics or glass and then raised by 28% (the median by which the solid metals' calculated surface energies exceed their liquids' measured surface tensions), and were 0.76 J/m² too high on average, most of all on nitrides, SiC and diamond, and their differences were worse than predicting none (1.04 against 0.54 J/m²). The dipole is unchecked. Where two metals' barriers were calculated to differ by 0.65 eV or more, the measured difference was typically a third of that, so a ranking of metals is the calculation's, and may not hold in real contacts. The 25 electron barriers that were calculated at 0.6 eV or less, with 1.5 eV or more for holes, were 0.5 eV too low on average. About a fifth of the library was added after this comparison: most of its magnets, ordered alloys and semimetals, every crystal of over 24 atoms, and those with Pr, Nd or a noble gas. Eleven electron barriers with those metals, seven of them Cr's, were then 0.77 eV off, or 0.43 without Cr on BN, which was 2.2 eV too low. Three more were stopped unfinished.", "properties": {"electron barrier": {"bar": "missed, with an error in a change of substrate of 0.63 eV, against a bar of 0.40 and 1.31 for predicting no change", "least_change_taken_as_resolved": "0.65 eV"}, "hole barrier": {"bar": "missed, with an error in a change of substrate of 0.80 eV, against a bar of 0.40 and 1.71 for predicting no change", "least_change_taken_as_resolved": "0.8 eV"}}, "failed": {"a barrier's change between two metals on one substrate": "an error of 0.44 eV, against a bar of 0.40 and 0.38 for predicting no change", "work of separation": "an error in a change of 1.04 J/m², against a bar of 0.45 and 0.54 for predicting no change"}}, "known_limit": "Against measurements of liquid metals on crystals with a gap, this method's works of separation did worse than predicting no change. They are those of ideal, clean faces, and can be many times the measured ones, above all on diamond, SiC and nitrides.", "warnings": ["Nothing tests how far the two crystals would react in time, or whether this interface could be grown. Other faces, endings or oxygen contents can give very different values."], "substrate": {"formula": "ZnP2", "space_group": "P4_32_12", "lattice_lengths_A": [5.037, 5.037, 18.366], "face": "(001)", "cells_in_the_ending": 1, "outer_planes_before_relaxing": "ZnP, P₂ at 1.4 Å, ZnP at 2.7 Å", "on_the_relaxed_bare_face": "each element's outermost atom lies at a depth of 0.0 Å for P and 0.4 Å for Zn", "hse06_gap_eV": 2.12, "r2scan_rvv10_gap_without_spin_orbit_coupling_eV": 1.59, "spin_orbit_coupling_included": true, "bare_ionisation_energy_eV": 5.39, "bare_electron_affinity_eV": 3.26}, "film": {"formula": "Ti2AlC", "space_group": "P6_3/mmc", "lattice_lengths_A": [3.052, 3.052, 13.682], "face": "(0001)", "cells_in_the_ending": 1, "outer_planes_before_relaxing": "Ti, C at 1.1 Å, Ti at 2.3 Å", "on_the_relaxed_bare_face": "each element's outermost atom lies at a depth of 0.0 Å for Ti, 1.2 Å for C and 4.6 Å for Al", "note": "The lattice lengths are the unstrained crystal's, and the bare levels the strained film's.", "bare_work_function_eV": 4.74}, "fit": "10 cells of Ti₂AlC(0001) on 3 of ZnP₂(001), with [1-100] along [100], in 76.1 Å² and 152 atoms; the film is strained by −1.0% and −4.7% in the plane and +1.6% along its normal", "values": {"electron_barrier_eV": 0.89, "hole_barrier_eV": 1.23, "work_of_separation_J_per_m2": 2.57, "shortest_distance_across_A": 2.44, "interface_dipole_eV": 0.59}, "standard_errors": {}, "definitions": {"electron_barrier_eV": "The substrate's conduction edge less the Fermi level.", "hole_barrier_eV": "The Fermi level less the substrate's valence edge.", "work_of_separation_J_per_m2": "The energy to part the interface into two relaxed slabs, with the film still strained.", "shortest_distance_across_A": "The shortest distance between an atom of the substrate and one of the film.", "interface_dipole_eV": "How far joining raises the film's levels against the substrate's, from where a common vacuum level puts them."}, "search": ["the learned potential PET-MAD, with D3's dispersion, relaxed 32 placings of 2 pairs of endings, and has a work of separation of 3.00 J/m² for this one", "ZnP₂ ends, before relaxing and in one cell of its face, in ZnP, P₂ at 1.4 Å, ZnP at 2.7 Å", "Ti₂AlC ends, before relaxing and in one cell of its face, in Ti, C at 1.1 Å, Ti at 2.3 Å"], "other_endings": [], "bonding": "shortest distance across 2.44 Å (Ti–P, the film's atom first); contacts within 1.17 times their covalent radii and 0.7 Å of both atoms' shortest: Ti–P 10.5 per nm² at 2.44–2.85 Å, Ti–Zn 11.8 per nm² at 2.53–3.16 Å", "structure": {"cell_A": [[5.037, 0.0, 0.0], [0.0, 15.11, 0.0], [0.0, 0.0, 43.2]], "symbols": "Zn P P P P Zn Zn P P P P Zn Zn P P P P Zn Zn P P P P Zn Zn P P P P Zn Zn P P P P Zn Zn P P P P Zn Zn P P P P Zn Zn P P P P Zn Zn P P P P Zn Zn P P P P Zn Zn P P P P Zn Al Ti C Ti Al Ti C Ti Al Ti C Ti Al Ti C Ti Al Ti C Ti Al Ti C Ti Al Ti C Ti Al Ti C Ti Al Ti C Ti Al Ti C Ti Al Ti C Ti Al Ti C Ti Al Ti C Ti Al Ti C Ti Al Ti C Ti Al Ti C Ti Al Ti C Ti Al Ti C Ti Al Ti C Ti Al Ti C Ti", "substrate_atoms": 72, "positions_from_the_learned_potential_A": [[2.03, 4.4, 7.04], [3.63, 1.01, 6.63], [2.63, 2.39, 7.98], [0.03, 0.04, 8.02], [0.97, 1.59, 9.22], [4.34, 3.27, 9.37], [1.74, 0.68, 11.22], [3.43, 4.04, 11.38], [5.0, 4.94, 12.57], [2.56, 2.42, 12.6], [4.12, 1.52, 13.8], [0.77, 3.2, 13.95], [3.2, 0.77, 15.81], [1.52, 4.12, 15.97], [2.42, 2.56, 17.16], [4.94, 5.0, 17.2], [4.08, 3.38, 18.35], [0.72, 1.71, 18.56], [3.31, 4.3, 20.29], [1.6, 1.02, 20.64], [0.05, 0.16, 21.94], [2.52, 2.68, 21.8], [1.26, 4.02, 23.01], [4.35, 2.11, 23.06], [2.03, 9.44, 7.04], [3.63, 6.05, 6.63], [2.63, 7.43, 7.98], [0.03, 5.07, 8.02], [0.97, 6.63, 9.22], [4.34, 8.3, 9.37], [1.74, 5.72, 11.22], [3.43, 9.07, 11.38], [5.0, 9.98, 12.57], [2.56, 7.46, 12.6], [4.12, 6.56, 13.8], [0.77, 8.24, 13.95], [3.2, 5.81, 15.81], [1.52, 9.16, 15.97], [2.42, 7.6, 17.16], [4.94, 10.03, 17.2], [4.03, 8.48, 18.4], [0.64, 6.81, 18.45], [3.26, 9.4, 20.4], [1.66, 6.02, 20.32], [0.11, 5.11, 21.48], [2.41, 7.61, 21.62], [0.85, 8.21, 23.02], [3.95, 6.5, 22.88], [2.03, 14.48, 7.04], [3.63, 11.08, 6.63], [2.63, 12.47, 7.98], [0.03, 10.11, 8.02], [0.97, 11.66, 9.22], [4.34, 13.34, 9.37], [1.74, 10.75, 11.22], [3.43, 14.11, 11.38], [5.0, 15.01, 12.57], [2.56, 12.5, 12.6], [4.12, 11.59, 13.8], [0.77, 13.27, 13.95], [3.2, 10.85, 15.81], [1.52, 14.2, 15.97], [2.42, 12.63, 17.16], [4.94, 15.07, 17.2], [4.04, 13.52, 18.43], [0.68, 11.8, 18.56], [3.32, 14.44, 20.51], [1.54, 10.99, 20.6], [0.01, 9.99, 21.85], [2.47, 12.6, 21.81], [1.06, 13.65, 23.12], [4.26, 11.77, 23.08], [4.2, 14.41, 36.57], [5.03, 0.81, 34.31], [0.82, 14.41, 33.13], [4.17, 14.41, 31.96], [5.0, 0.82, 29.68], [4.17, 14.43, 27.44], [0.85, 14.42, 26.33], [0.0, 0.75, 25.11], [4.2, 2.32, 36.57], [5.03, 3.83, 34.31], [0.82, 2.32, 33.13], [4.17, 2.32, 31.96], [5.0, 3.84, 29.68], [4.16, 2.33, 27.4], [0.82, 2.31, 26.22], [5.02, 3.81, 25.08], [1.68, 0.81, 36.57], [2.51, 2.32, 34.31], [3.34, 0.81, 33.13], [1.65, 0.81, 31.96], [2.48, 2.33, 29.68], [1.67, 0.84, 27.42], [3.34, 0.83, 26.22], [2.51, 2.33, 25.01], [4.2, 5.35, 36.57], [5.03, 6.86, 34.31], [0.82, 5.35, 33.13], [4.17, 5.35, 31.96], [5.0, 6.86, 29.68], [4.16, 5.35, 27.38], [0.83, 5.34, 26.22], [0.02, 6.89, 25.11], [1.68, 3.84, 36.57], [2.51, 5.35, 34.31], [3.34, 3.83, 33.13], [1.65, 3.84, 31.96], [2.48, 5.35, 29.68], [1.64, 3.83, 27.39], [3.31, 3.83, 26.2], [2.5, 5.34, 25.01], [4.2, 8.37, 36.57], [5.03, 9.88, 34.31], [0.82, 8.37, 33.13], [4.17, 8.37, 31.96], [5.0, 9.88, 29.68], [4.18, 8.39, 27.38], [0.85, 8.4, 26.25], [0.01, 9.92, 24.99], [1.68, 6.86, 36.57], [2.51, 8.37, 34.31], [3.34, 6.86, 33.13], [1.65, 6.86, 31.96], [2.48, 8.37, 29.68], [1.67, 6.86, 27.4], [3.34, 6.86, 26.22], [2.51, 8.35, 25.02], [4.2, 11.39, 36.57], [5.03, 12.9, 34.31], [0.82, 11.39, 33.13], [4.17, 11.39, 31.96], [5.0, 12.91, 29.68], [4.17, 11.37, 27.42], [0.83, 11.38, 26.26], [5.04, 12.92, 25.21], [1.68, 9.88, 36.57], [2.51, 11.39, 34.31], [3.34, 9.88, 33.13], [1.65, 9.88, 31.96], [2.48, 11.39, 29.68], [1.68, 9.89, 27.38], [3.35, 9.9, 26.16], [2.51, 11.45, 25.07], [1.68, 12.9, 36.57], [2.51, 14.41, 34.31], [3.34, 12.9, 33.13], [1.65, 12.9, 31.96], [2.48, 14.42, 29.68], [1.66, 12.89, 27.46], [3.32, 12.9, 26.29], [2.5, 14.4, 25.1]], "relaxed_positions_A": [[2.03, 4.4, 7.04], [3.63, 1.01, 6.63], [2.63, 2.39, 7.98], [0.03, 0.04, 8.02], [0.97, 1.59, 9.22], [4.34, 3.27, 9.37], [1.74, 0.68, 11.22], [3.43, 4.04, 11.38], [5.0, 4.94, 12.57], [2.56, 2.42, 12.6], [4.12, 1.52, 13.8], [0.77, 3.2, 13.95], [3.2, 0.77, 15.81], [1.52, 4.12, 15.97], [2.42, 2.56, 17.16], [4.94, 5.0, 17.2], [4.06, 3.4, 18.36], [0.71, 1.72, 18.57], [3.31, 4.33, 20.32], [1.62, 1.03, 20.62], [0.07, 0.15, 21.87], [2.55, 2.68, 21.8], [1.46, 4.11, 23.14], [4.28, 1.96, 23.09], [2.03, 9.44, 7.04], [3.63, 6.05, 6.63], [2.63, 7.43, 7.98], [0.03, 5.07, 8.02], [0.97, 6.63, 9.22], [4.34, 8.3, 9.37], [1.74, 5.72, 11.22], [3.43, 9.07, 11.38], [5.0, 9.98, 12.57], [2.56, 7.46, 12.6], [4.12, 6.56, 13.8], [0.77, 8.24, 13.95], [3.2, 5.81, 15.81], [1.52, 9.16, 15.97], [2.42, 7.6, 17.16], [4.94, 10.03, 17.2], [4.03, 8.47, 18.4], [0.66, 6.8, 18.49], [3.25, 9.4, 20.39], [1.62, 6.05, 20.44], [0.14, 5.06, 21.62], [2.42, 7.66, 21.71], [0.82, 8.28, 23.1], [3.86, 6.41, 22.97], [2.03, 14.48, 7.04], [3.63, 11.08, 6.63], [2.63, 12.47, 7.98], [0.03, 10.11, 8.02], [0.97, 11.66, 9.22], [4.34, 13.34, 9.37], [1.74, 10.75, 11.22], [3.43, 14.11, 11.38], [5.0, 15.01, 12.57], [2.56, 12.5, 12.6], [4.12, 11.59, 13.8], [0.77, 13.27, 13.95], [3.2, 10.85, 15.81], [1.52, 14.2, 15.97], [2.42, 12.63, 17.16], [4.94, 15.07, 17.2], [4.03, 13.51, 18.42], [0.67, 11.81, 18.57], [3.32, 14.43, 20.5], [1.55, 11.03, 20.61], [0.01, 10.01, 21.8], [2.47, 12.63, 21.84], [1.0, 13.68, 23.16], [4.24, 11.73, 23.1], [4.18, 14.41, 36.67], [5.01, 0.81, 34.41], [0.81, 14.41, 33.23], [4.16, 14.41, 32.06], [4.99, 0.82, 29.78], [4.16, 14.42, 27.52], [0.85, 14.41, 26.4], [0.0, 0.75, 25.18], [4.18, 2.32, 36.67], [5.01, 3.83, 34.41], [0.81, 2.32, 33.23], [4.16, 2.32, 32.06], [4.99, 3.84, 29.78], [4.17, 2.34, 27.47], [0.82, 2.31, 26.28], [5.01, 3.82, 25.12], [1.66, 0.81, 36.67], [2.49, 2.32, 34.41], [3.32, 0.81, 33.23], [1.64, 0.81, 32.06], [2.47, 2.33, 29.78], [1.67, 0.84, 27.5], [3.35, 0.82, 26.31], [2.51, 2.31, 25.09], [4.18, 5.35, 36.67], [5.01, 6.86, 34.41], [0.81, 5.35, 33.23], [4.16, 5.35, 32.06], [4.99, 6.86, 29.78], [4.17, 5.34, 27.46], [0.82, 5.34, 26.3], [0.03, 6.89, 25.17], [1.66, 3.83, 36.67], [2.49, 5.35, 34.41], [3.32, 3.83, 33.23], [1.64, 3.84, 32.06], [2.47, 5.35, 29.78], [1.65, 3.83, 27.46], [3.31, 3.83, 26.27], [2.5, 5.35, 25.11], [4.18, 8.37, 36.67], [5.01, 9.88, 34.41], [0.81, 8.37, 33.23], [4.16, 8.37, 32.06], [4.99, 9.88, 29.78], [4.19, 8.39, 27.46], [0.86, 8.39, 26.32], [0.02, 9.92, 25.09], [1.66, 6.86, 36.67], [2.49, 8.37, 34.41], [3.32, 6.86, 33.23], [1.64, 6.86, 32.06], [2.47, 8.37, 29.78], [1.67, 6.86, 27.48], [3.36, 6.88, 26.31], [2.53, 8.35, 25.08], [4.18, 11.39, 36.67], [5.01, 12.9, 34.41], [0.81, 11.39, 33.23], [4.16, 11.39, 32.06], [4.99, 12.9, 29.78], [4.18, 11.37, 27.5], [0.84, 11.38, 26.32], [5.04, 12.91, 25.26], [1.66, 9.88, 36.67], [2.49, 11.39, 34.41], [3.32, 9.88, 33.23], [1.64, 9.88, 32.06], [2.47, 11.39, 29.78], [1.69, 9.88, 27.47], [3.36, 9.89, 26.24], [2.52, 11.43, 25.14], [1.66, 12.9, 36.67], [2.49, 14.41, 34.41], [3.32, 12.9, 33.23], [1.64, 12.9, 32.06], [2.47, 14.42, 29.78], [1.67, 12.89, 27.53], [3.33, 12.9, 26.34], [2.5, 14.42, 25.16]], "largest_force_eV_per_A": 0.027}, "run_times": ["structure search with the learned potential PET-MAD and D3 (152 atoms): 214 s on 16 vCPUs (AMD EPYC).", "r²SCAN+rVV10 potentials and edges of a bulk crystal in our DFT code (24 atoms): 7 s on 16 vCPUs (AMD EPYC).", "HSE06 band edges of a bulk crystal in our DFT code (24 atoms): 18 s on 60 vCPUs (AMD EPYC).", "r²SCAN+rVV10 relaxation of a slab in our DFT code, 3 runs (72 to 152 atoms): 60 to 592 s each on 16 vCPUs (AMD EPYC).", "r²SCAN+rVV10 single point of a slab in our DFT code, 3 runs (72 to 152 atoms): 36 to 203 s each on 16 vCPUs (AMD EPYC, Intel Xeon)."]}